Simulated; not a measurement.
{"formula": "BiNbF10", "space_group": "P-1", "property": "band gap", "method": {"name": "HSE06, without phonons or spin–orbit coupling, but for the values that name the coupling", "program": "dft", "known_error": "We have no test on such crystals, and in our tests on other compounds of early transition metals HSE06 was usually wider than the measured gap, mostly an edge of absorption, by 0.4 to 1.0 eV."}, "notes": ["The change that spin–orbit coupling makes to the gap is from HSE06 made self-consistent with it.", "Coordinates of k are in the reciprocal axes of the conventional cell."], "caution": "The crystal's structure or ground state is in some doubt; see the notes after the results.", "structure": {"cell": {"a": 5.659, "b": 7.406, "c": 9.037, "alpha": 85.27, "beta": 71.77, "gamma": 79.63}, "sites": [["Bi", "2i", 0.0192, 0.2823, 0.3259], ["Nb", "2i", 0.3309, 0.1264, 0.7839], ["F", "2i", 0.0265, 0.2774, 0.8301], ["F", "2i", 0.0719, 0.8181, 0.4595], ["F", "2i", 0.136, 0.3265, 0.0988], ["F", "2i", 0.1503, 0.9262, 0.7245], ["F", "2i", 0.2998, 0.5485, 0.6529], ["F", "2i", 0.2164, 0.4535, 0.3689], ["F", "2i", 0.3449, 0.0781, 0.2814], ["F", "2i", 0.2742, 0.9777, 0.9635], ["F", "2i", 0.4215, 0.165, 0.5698], ["F", "2i", 0.5242, 0.2721, 0.8283]], "relaxed_in": "r²SCAN+rVV10", "starting_structure": "a guess, made by putting other elements into another crystal's structure, and relaxing or resizing it with learned potentials"}, "values": {"band_gap_eV": 4.94, "gap_type": "direct", "valence_top_at": "Γ", "conduction_bottom_at": "Γ", "least_direct_gap_eV": 4.94, "band_gap_with_spin_orbit_eV": 4.99, "least_direct_gap_with_spin_orbit_eV": 4.99}, "ground_state": {"method": "r²SCAN+rVV10", "program": "dft", "energy_above_hull_meV_per_atom": 10, "band_gap_eV": 3.49, "band_gap_with_spin_orbit_eV": 3.53, "magnetic_order": "none"}, "notes_on_the_results": {"notes": ["The valence bands are as high at the zone-boundary point k = (0, 0, 0.5), to within 0.01 eV.", "The remaining notes are on the crystal's structure and ground state.", "The crystal's relaxation moved far from the starting structure."]}, "run_times": {"this_property": ["HSE06 single point with band energies, 2 runs (24 atoms): 30 s (12 k-points, bands at 1 k-point) and 42 s (18 k-points, bands at 7 k-points) on 16 vCPUs (AMD EPYC).", "HSE06+SOC single point with band energies (24 atoms, 12 k-points, bands at 1 k-point): 97 s on 32 vCPUs (AMD EPYC).", "Together these used 71 vCPU-minutes."]}}